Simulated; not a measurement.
{"material": "P6₃/mmc Zr₂N₂S(0001) on Imma Zn₂SnO₄(101) [spinel (111)]", "family": "junctions of semiconductors and insulators", "design": {"substrate": "Zn2SnO4", "film": "Zr2N2S", "fit": 1}, "method": "One abrupt interface between two stoichiometric slabs in vacuum, at 0 K, with the film strained to the substrate. Indices are on the axes of each space group's standard setting. Each crystal was relaxed beforehand in r²SCAN+rVV10 in VASP. The learned potential PET-MAD ranked its faces and endings, and with D3 chose the arrangement, and but for magnetic metals and some other magnets set the film's thinning and inner displacements and each slab's far face, which DFT holds as they are. r²SCAN+rVV10 in our DFT code (PAW, 480 eV, dipole correction) relaxed up to 6 Å on each side of the interface, and the same atoms of each slab alone, for up to three pairs of endings. The values are those of the pair with the highest work of separation less the cost of its two cuts, which is the potential's less what the bare slabs gain in DFT. Band edges are those of the unstrained bulk crystals in HSE06, plus any spin–orbit shift from r²SCAN in VASP, lined up by the atoms' potentials in each slab's middle, and followed to the interface along any field there.", "check_against_measurements": {"summary": "The valence offsets were compared with published measurements on 103 pairs, whatever face was measured, and the conduction offsets on 40, many of them derived from measured gaps. They were 0.91 and 0.93 eV off (root mean square). Half of the valence offsets were within 0.38 eV, but 19 missed by over 1 eV, and the worst by 3.9 eV. Sorted afterwards, those with a face that is said to be made neutral by a partly filled plane, or with a warning of a field, did no better than predicting no change, and those with a gap of over 6 eV were about 1.2 eV off. The work and the dipole are unchecked. About a fifth of the library was added after this comparison: most of its magnets, ordered alloys and semimetals, every crystal of over 24 atoms, and those with Pr, Nd or a noble gas.", "properties": {"valence offset": {"bar": "missed, with a mean error in a change of 0.92 eV, against a bar of 0.35 and 1.76 for predicting no change", "least_change_taken_as_resolved": "0.95 eV"}, "conduction offset": {"bar": "missed, with a mean error in a change of 0.70 eV, against a bar of 0.35 and 1.42 for predicting no change", "least_change_taken_as_resolved": "0.95 eV"}}}, "known_limit": "Our DFT code often warns that a k-mesh, which is shifted off Γ, lacks the crystal's symmetry. For 107 bulk crystals with that warning, the HSE06 gaps were within 0.1 eV of VASP's. Its effect on the slabs is untested.", "warnings": ["Zn₂SnO₄ is a small ordered cell, which stands for a crystal whose mixed atoms are usually disordered. Its gap and band edges may differ from a random one's by a few tenths of an eV.", "Nothing tests how far the two crystals would react in time, or whether this interface could be grown. Other faces, endings or oxygen contents can give very different values."], "caution": "Some of these results are doubtful; see the notes after them.", "substrate": {"formula": "Zn2SnO4", "space_group": "Imma", "lattice_lengths_A": [5.984, 6.236, 8.66], "face": "(101)", "cells_in_the_ending": 2, "outer_planes_before_relaxing": "Zn, Zn₂ at 0.7 Å, O₈ at 1.3 Å, Zn₂Sn₄ at 2.5 Å", "on_the_relaxed_bare_face": "each element's outermost atom lies at a depth of 0.0 Å for Zn, 0.9 Å for O and 2.1 Å for Sn", "hse06_gap_eV": 2.82, "r2scan_rvv10_gap_without_spin_orbit_coupling_eV": 1.53, "spin_orbit_coupling_included": true, "bare_ionisation_energy_eV": 6.17, "bare_electron_affinity_eV": 3.35}, "film": {"formula": "Zr2N2S", "space_group": "P6_3/mmc", "lattice_lengths_A": [3.612, 3.612, 12.842], "face": "(0001)", "cells_in_the_ending": 1, "outer_planes_before_relaxing": "N, Zr at 0.4 Å, S at 2.3 Å", "on_the_relaxed_bare_face": "each element's outermost atom lies at a depth of 0.0 Å for N, 0.5 Å for Zr and 2.4 Å for S", "note": "The lattice lengths are the unstrained crystal's, and the bare levels the strained film's.", "hse06_gap_eV": 1.43, "r2scan_rvv10_gap_without_spin_orbit_coupling_eV": 0.88, "spin_orbit_coupling_included": true, "bare_ionisation_energy_eV": 5.77, "bare_electron_affinity_eV": 4.33}, "fit": "6 cells of Zr₂N₂S(0001) on 2 of Zn₂SnO₄(101), with [1-100] along [1-1-1], in 65.6 Å² and 260 atoms; the film is strained by −0.3% and −2.9% in the plane and +1.3% along its normal", "values": {"valence_offset_eV": 1.97, "conduction_offset_eV": 0.59, "work_of_separation_J_per_m2": 1.5, "shortest_distance_across_A": 1.87, "interface_dipole_eV": 1.57, "alignment": "staggered (type II), with the lower conduction edge in Zn₂SnO₄ and the higher valence edge in Zr₂N₂S"}, "standard_errors": {}, "definitions": {"valence_offset_eV": "The film's valence edge less the substrate's.", "conduction_offset_eV": "The film's conduction edge less the substrate's.", "work_of_separation_J_per_m2": "The energy to part the interface into two relaxed slabs, with the film still strained.", "shortest_distance_across_A": "The shortest distance between an atom of the substrate and one of the film.", "interface_dipole_eV": "How far joining raises the film's levels against the substrate's, from where a common vacuum level puts them."}, "search": ["the learned potential PET-MAD, with D3's dispersion, relaxed 32 placings, and has a work of separation of 1.59 J/m² for this one", "Zn₂SnO₄(101) is made neutral by a partly filled outer plane, and ends, before relaxing and in 2 cells of its face, in Zn, Zn₂ at 0.7 Å, O₈ at 1.3 Å, Zn₂Sn₄ at 2.5 Å", "Zr₂N₂S ends, before relaxing and in one cell of its face, in N, Zr at 0.4 Å, S at 2.3 Å", "Zn₂SnO₄'s indices are on its ordered cell's axes, and its (101) is the (111) face of its parent spinel"], "other_endings": [], "bonding": "shortest distance across 1.87 Å (N–Zn, the film's atom first); contacts within 1.17 times their covalent radii and 0.7 Å of both atoms' shortest: N–Zn 4.6 per nm² at 1.87–2.02 Å, Zr–O 4.6 per nm² at 2.08–2.60 Å", "structure": {"cell_A": [[-2.939, 5.365, 0.0], [-9.296, -5.365, 0.0], [0.0, 0.0, 64.0]], "symbols": "Zn Zn Zn O O O O O O O O Zn Sn Sn Zn Sn Sn O O O O O O O O Zn Zn Zn Zn Zn Zn O O O O O O O O Zn Sn Sn Zn Sn Sn O O O O O O O O Zn Zn Zn Zn Zn Zn O O O O O O O O Zn Sn Sn Zn Sn Sn O O O O O O O O Zn Zn Zn Zn Zn Zn O O O O O O O O Zn Sn Sn Zn Sn Sn O O O O O O O O Zn Zn Zn Zn Zn Zn O O O O O O O O Zn Sn Sn Zn Sn Sn O O O O O O O O Zn Zn Zn N Zr S Zr N N Zr S Zr N N Zr S Zr N N Zr S Zr N N Zr S Zr N N Zr S Zr N N Zr S Zr N N Zr S Zr N N Zr S Zr N N Zr S Zr N N Zr S Zr N N Zr S Zr N N Zr S Zr N N Zr S Zr N N Zr S Zr N N Zr S Zr N N Zr S Zr N N Zr S Zr N N Zr S Zr N N Zr S Zr N N Zr S Zr N N Zr S Zr N N Zr S Zr N N Zr S Zr N", "substrate_atoms": 140, "positions_from_the_learned_potential_A": [[-8.64, -0.34, 6.87], [-8.95, -3.84, 7.71], [-5.72, 1.66, 7.68], [-1.22, 0.62, 7.93], [-8.89, -1.94, 7.79], [-7.39, 0.72, 7.75], [-5.74, 3.48, 7.87], [-10.18, 0.59, 7.76], [-4.17, 0.65, 7.89], [-2.55, 3.33, 7.96], [-5.85, -1.99, 8.02], [-7.27, -1.12, 9.21], [-8.78, 1.63, 9.04], [-10.42, -1.15, 9.06], [-4.16, 4.21, 8.85], [-2.67, 1.54, 8.97], [-4.25, -1.08, 8.96], [-8.86, -0.19, 10.1], [-2.79, -0.18, 10.17], [-10.46, -2.86, 10.21], [-7.3, 2.49, 10.2], [-7.28, -2.9, 10.23], [-11.84, -0.32, 10.22], [-4.04, 2.52, 10.18], [-5.73, -0.32, 10.24], [-8.88, -3.86, 10.85], [-5.61, 1.56, 10.82], [-5.78, -1.98, 11.5], [-2.7, 3.38, 11.46], [-8.97, -0.12, 12.19], [-2.85, -0.12, 12.19], [-10.57, -1.11, 12.8], [-8.87, 1.76, 12.8], [-4.45, -1.11, 12.8], [-2.76, 1.76, 12.8], [-7.32, -1.1, 12.8], [-4.14, 4.26, 12.8], [-8.91, -3.78, 12.81], [-5.74, 1.59, 12.81], [-7.31, 2.52, 13.96], [-5.84, -0.16, 13.96], [-7.43, -2.85, 13.96], [-10.49, -2.85, 13.96], [-11.96, -0.16, 13.96], [-4.25, 2.52, 13.96], [-5.95, -1.91, 15.1], [-2.77, 3.45, 15.1], [-10.48, 0.78, 15.11], [-4.37, 0.78, 15.11], [-7.23, 0.78, 15.12], [-8.93, -2.08, 15.12], [-1.11, 0.78, 15.12], [-5.75, 3.28, 15.12], [-8.84, -0.2, 15.72], [-2.72, -0.2, 15.72], [-5.85, 1.65, 16.42], [-9.03, -3.71, 16.42], [-6.04, -1.86, 17.11], [-2.86, 3.51, 17.11], [-7.64, -2.84, 17.72], [-5.95, 0.02, 17.72], [-4.47, 2.52, 17.72], [-12.06, 0.02, 17.72], [-7.33, 2.53, 17.73], [-10.51, -2.84, 17.73], [-8.93, -0.15, 17.73], [-2.81, -0.15, 17.73], [-4.38, 0.79, 18.88], [-5.85, 3.47, 18.88], [-7.44, 0.79, 18.88], [-10.5, 0.79, 18.88], [-9.03, -1.9, 18.88], [-1.33, 0.79, 18.88], [-5.96, 1.72, 20.03], [-9.14, -3.65, 20.03], [-7.56, -0.96, 20.03], [-4.38, 4.41, 20.03], [-4.3, -0.95, 20.04], [-8.94, 1.55, 20.04], [-10.42, -0.95, 20.04], [-2.82, 1.55, 20.04], [-5.91, -1.94, 20.65], [-2.73, 3.43, 20.65], [-2.92, -0.08, 21.34], [-9.04, -0.08, 21.34], [-6.05, 1.77, 22.04], [-9.23, -3.59, 22.04], [-7.66, 0.79, 22.64], [-3.02, -1.71, 22.64], [-1.54, 0.79, 22.64], [-9.14, -1.71, 22.64], [-4.4, 0.8, 22.65], [-10.52, 0.8, 22.65], [-6.0, -1.88, 22.66], [-2.82, 3.48, 22.66], [-4.4, 4.42, 23.8], [-2.93, 1.73, 23.8], [-4.52, -0.95, 23.8], [-7.58, -0.95, 23.8], [-9.04, 1.73, 23.8], [-10.63, -0.95, 23.8], [-3.03, -0.02, 24.95], [-9.15, -0.02, 24.95], [-7.57, 2.67, 24.96], [-10.75, -2.69, 24.96], [-4.32, 2.68, 24.96], [-6.01, -0.18, 24.96], [-7.49, -2.69, 24.96], [-12.13, -0.18, 24.96], [-5.92, 1.69, 25.55], [-9.08, -3.67, 25.56], [-2.99, 3.61, 26.24], [-6.13, -1.84, 26.26], [-3.07, -0.02, 26.93], [-9.21, 0.05, 26.94], [-4.67, -0.98, 27.51], [-3.01, 1.87, 27.48], [-10.85, -0.89, 27.5], [-6.2, -3.46, 27.54], [-4.37, 4.44, 27.68], [-7.63, -0.99, 27.6], [-5.94, 1.72, 27.59], [-9.17, -3.64, 27.67], [-10.71, -2.66, 28.36], [-12.16, -0.03, 28.86], [-4.42, 2.62, 28.74], [-7.56, 2.65, 28.64], [-6.07, -0.07, 28.66], [-7.64, -2.72, 28.84], [-2.81, 3.48, 29.76], [-6.12, -1.78, 29.77], [-4.59, 0.87, 29.9], [-10.65, 0.88, 29.86], [-1.45, 0.9, 30.05], [-5.93, 3.35, 29.92], [-7.44, 0.91, 29.83], [-9.22, -1.96, 30.07], [-3.06, -0.21, 30.65], [-9.02, 0.01, 30.58], [-6.14, 1.73, 31.03], [-0.93, -0.29, 57.13], [-9.18, -3.88, 56.56], [-11.13, -0.3, 54.68], [-9.17, -3.88, 52.78], [-0.93, -0.29, 52.32], [-9.18, -3.89, 50.57], [-0.93, -0.3, 50.11], [-11.14, -0.31, 48.2], [-0.93, -0.3, 46.28], [-9.18, -3.9, 45.82], [-0.93, -0.29, 44.07], [-9.17, -3.88, 43.6], [-11.13, -0.29, 41.69], [-9.17, -3.88, 39.78], [-0.93, -0.29, 39.32], [-9.19, -3.88, 37.59], [-0.93, -0.28, 37.1], [-11.14, -0.28, 35.19], [-3.72, 4.89, 33.32], [-9.22, -4.1, 32.58], [-4.03, -2.08, 57.13], [-2.98, -0.31, 56.56], [-4.93, 3.28, 54.68], [-2.98, -0.3, 52.78], [-4.03, -2.08, 52.32], [-2.98, -0.32, 50.57], [-4.03, -2.09, 50.11], [-4.94, 3.26, 48.2], [-4.03, -2.09, 46.28], [-2.98, -0.32, 45.82], [-4.03, -2.08, 44.07], [-2.98, -0.31, 43.6], [-4.93, 3.28, 41.69], [-2.98, -0.31, 39.78], [-4.03, -2.08, 39.32], [-2.98, -0.34, 37.61], [-4.03, -2.1, 37.15], [-4.91, 3.26, 35.21], [-4.13, -2.06, 33.45], [-2.95, -0.33, 32.66], [-3.95, 1.5, 57.13], [-2.9, 3.27, 56.56], [-1.91, 1.49, 54.68], [-2.9, 3.27, 52.78], [-3.95, 1.5, 52.32], [-2.9, 3.26, 50.57], [-3.95, 1.49, 50.11], [-1.92, 1.47, 48.2], [-3.95, 1.49, 46.28], [-2.9, 3.26, 45.82], [-3.95, 1.5, 44.07], [-2.9, 3.27, 43.6], [-1.91, 1.49, 41.69], [-2.9, 3.27, 39.78], [-3.95, 1.5, 39.32], [-2.91, 3.26, 37.57], [-3.92, 1.47, 37.13], [-1.94, 1.41, 35.26], [-3.86, 1.47, 33.45], [-2.92, 3.06, 32.58], [-7.13, -3.87, 57.13], [-6.08, -2.09, 56.56], [-8.03, 1.49, 54.68], [-6.08, -2.09, 52.78], [-7.12, -3.87, 52.32], [-6.08, -2.11, 50.57], [-7.13, -3.88, 50.11], [-8.04, 1.47, 48.2], [-7.13, -3.88, 46.28], [-6.08, -2.11, 45.82], [-7.13, -3.87, 44.07], [-6.08, -2.1, 43.6], [-8.03, 1.49, 41.69], [-6.07, -2.09, 39.78], [-7.12, -3.87, 39.32], [-6.07, -2.11, 37.6], [-7.16, -3.86, 37.1], [-8.06, 1.48, 35.23], [-7.2, -3.85, 33.31], [-6.09, -2.06, 32.85], [-7.05, -0.29, 57.13], [-6.0, 1.48, 56.56], [-5.01, -0.3, 54.68], [-6.0, 1.48, 52.78], [-7.04, -0.29, 52.32], [-6.0, 1.47, 50.57], [-7.05, -0.3, 50.11], [-5.02, -0.31, 48.2], [-7.05, -0.3, 46.28], [-6.0, 1.47, 45.82], [-7.05, -0.29, 44.07], [-6.0, 1.48, 43.6], [-5.01, -0.29, 41.69], [-5.99, 1.48, 39.78], [-7.04, -0.29, 39.32], [-5.99, 1.46, 37.58], [-7.07, -0.32, 37.13], [-5.0, -0.33, 35.26], [-7.14, -0.31, 33.43], [-5.99, 1.51, 32.88], [-10.15, -2.08, 57.13], [-9.1, -0.31, 56.56], [-8.11, -2.09, 54.68], [-9.09, -0.3, 52.78], [-10.14, -2.08, 52.32], [-9.1, -0.32, 50.57], [-10.15, -2.09, 50.11], [-8.12, -2.1, 48.2], [-10.15, -2.09, 46.28], [-9.1, -0.32, 45.82], [-10.14, -2.08, 44.07], [-9.09, -0.31, 43.6], [-8.11, -2.08, 41.69], [-9.09, -0.31, 39.78], [-10.14, -2.08, 39.32], [-9.12, -0.31, 37.57], [-10.16, -2.08, 37.05], [-8.12, -2.07, 35.24], [-10.46, -2.94, 31.4], [-8.92, 0.08, 32.53]], "relaxed_positions_A": [[-8.64, -0.34, 6.87], [-8.95, -3.84, 7.71], [-5.72, 1.66, 7.68], [-1.22, 0.62, 7.93], [-8.89, -1.94, 7.79], [-7.39, 0.72, 7.75], [-5.74, 3.48, 7.87], [-10.18, 0.59, 7.76], [-4.17, 0.65, 7.89], [-2.55, 3.33, 7.96], [-5.85, -1.99, 8.02], [-7.27, -1.12, 9.21], [-8.78, 1.63, 9.04], [-10.42, -1.15, 9.06], [-4.16, 4.21, 8.85], [-2.67, 1.54, 8.97], [-4.25, -1.08, 8.96], [-8.86, -0.19, 10.1], [-2.79, -0.18, 10.17], [-10.46, -2.86, 10.21], [-7.3, 2.49, 10.2], [-7.28, -2.9, 10.23], [-11.84, -0.32, 10.22], [-4.04, 2.52, 10.18], [-5.73, -0.32, 10.24], [-8.88, -3.86, 10.85], [-5.61, 1.56, 10.82], [-5.78, -1.98, 11.5], [-2.7, 3.38, 11.46], [-8.97, -0.12, 12.19], [-2.85, -0.12, 12.19], [-10.57, -1.11, 12.8], [-8.87, 1.76, 12.8], [-4.45, -1.11, 12.8], [-2.76, 1.76, 12.8], [-7.32, -1.1, 12.8], [-4.14, 4.26, 12.8], [-8.91, -3.78, 12.81], [-5.74, 1.59, 12.81], [-7.31, 2.52, 13.96], [-5.84, -0.16, 13.96], [-7.43, -2.85, 13.96], [-10.49, -2.85, 13.96], [-11.96, -0.16, 13.96], [-4.25, 2.52, 13.96], [-5.95, -1.91, 15.1], [-2.77, 3.45, 15.1], [-10.48, 0.78, 15.11], [-4.37, 0.78, 15.11], [-7.23, 0.78, 15.12], [-8.93, -2.08, 15.12], [-1.11, 0.78, 15.12], [-5.75, 3.28, 15.12], [-8.84, -0.2, 15.72], [-2.72, -0.2, 15.72], [-5.85, 1.65, 16.42], [-9.03, -3.71, 16.42], [-6.04, -1.86, 17.11], [-2.86, 3.51, 17.11], [-7.64, -2.84, 17.72], [-5.95, 0.02, 17.72], [-4.47, 2.52, 17.72], [-12.06, 0.02, 17.72], [-7.33, 2.53, 17.73], [-10.51, -2.84, 17.73], [-8.93, -0.15, 17.73], [-2.81, -0.15, 17.73], [-4.38, 0.79, 18.88], [-5.85, 3.47, 18.88], [-7.44, 0.79, 18.88], [-10.5, 0.79, 18.88], [-9.03, -1.9, 18.88], [-1.33, 0.79, 18.88], [-5.96, 1.72, 20.03], [-9.14, -3.65, 20.03], [-7.56, -0.96, 20.03], [-4.38, 4.41, 20.03], [-4.3, -0.95, 20.04], [-8.94, 1.55, 20.04], [-10.42, -0.95, 20.04], [-2.82, 1.55, 20.04], [-5.91, -1.94, 20.65], [-2.73, 3.43, 20.65], [-2.92, -0.08, 21.34], [-9.04, -0.08, 21.34], [-6.05, 1.77, 22.04], [-9.23, -3.59, 22.04], [-7.66, 0.79, 22.64], [-3.02, -1.71, 22.64], [-1.54, 0.79, 22.64], [-9.14, -1.71, 22.64], [-4.4, 0.8, 22.65], [-10.52, 0.8, 22.65], [-6.0, -1.88, 22.66], [-2.82, 3.48, 22.66], [-4.4, 4.42, 23.8], [-2.93, 1.73, 23.8], [-4.52, -0.95, 23.8], [-7.58, -0.95, 23.8], [-9.04, 1.73, 23.8], [-10.63, -0.95, 23.8], [-3.03, -0.02, 24.95], [-9.15, -0.02, 24.95], [-7.57, 2.67, 24.96], [-10.75, -2.69, 24.96], [-4.32, 2.68, 24.96], [-6.01, -0.18, 24.96], [-7.49, -2.69, 24.96], [-12.13, -0.18, 24.96], [-5.92, 1.69, 25.57], [-9.09, -3.67, 25.59], [-2.98, 3.61, 26.25], [-6.14, -1.84, 26.26], [-3.07, -0.01, 26.95], [-9.21, 0.05, 26.96], [-4.67, -0.97, 27.5], [-3.0, 1.88, 27.49], [-10.85, -0.88, 27.51], [-6.21, -3.46, 27.54], [-4.37, 4.44, 27.67], [-7.63, -0.99, 27.59], [-5.94, 1.73, 27.58], [-9.17, -3.63, 27.66], [-10.71, -2.65, 28.41], [-12.17, -0.02, 28.86], [-4.42, 2.63, 28.74], [-7.56, 2.65, 28.65], [-6.07, -0.06, 28.67], [-7.65, -2.71, 28.84], [-2.84, 3.5, 29.77], [-6.13, -1.77, 29.76], [-4.59, 0.87, 29.89], [-10.65, 0.89, 29.85], [-1.45, 0.93, 30.03], [-5.94, 3.35, 29.91], [-7.44, 0.91, 29.82], [-9.24, -1.96, 30.04], [-3.05, -0.21, 30.65], [-9.02, 0.02, 30.58], [-6.13, 1.73, 31.03], [-0.93, -0.31, 57.16], [-9.17, -3.9, 56.59], [-11.13, -0.31, 54.71], [-9.17, -3.9, 52.81], [-0.92, -0.3, 52.35], [-9.18, -3.91, 50.6], [-0.93, -0.32, 50.14], [-11.13, -0.33, 48.23], [-0.93, -0.32, 46.32], [-9.18, -3.91, 45.85], [-0.93, -0.31, 44.1], [-9.17, -3.9, 43.63], [-11.12, -0.31, 41.72], [-9.17, -3.9, 39.81], [-0.92, -0.3, 39.35], [-9.19, -3.9, 37.6], [-0.93, -0.3, 37.13], [-11.13, -0.31, 35.17], [-3.73, 4.89, 33.34], [-9.21, -4.12, 32.57], [-4.03, -2.1, 57.16], [-2.98, -0.32, 56.59], [-4.93, 3.26, 54.71], [-2.97, -0.32, 52.81], [-4.02, -2.09, 52.35], [-2.98, -0.33, 50.6], [-4.03, -2.11, 50.14], [-4.94, 3.25, 48.23], [-4.03, -2.11, 46.32], [-2.98, -0.34, 45.85], [-4.02, -2.09, 44.1], [-2.97, -0.32, 43.63], [-4.93, 3.27, 41.72], [-2.97, -0.32, 39.81], [-4.02, -2.09, 39.35], [-2.98, -0.35, 37.62], [-4.03, -2.12, 37.18], [-4.91, 3.25, 35.21], [-4.12, -2.09, 33.46], [-2.95, -0.33, 32.66], [-3.95, 1.48, 57.16], [-2.9, 3.26, 56.59], [-1.91, 1.48, 54.71], [-2.89, 3.26, 52.81], [-3.94, 1.48, 52.35], [-2.9, 3.24, 50.6], [-3.95, 1.47, 50.14], [-1.92, 1.46, 48.23], [-3.95, 1.47, 46.32], [-2.9, 3.24, 45.85], [-3.94, 1.48, 44.1], [-2.89, 3.25, 43.63], [-1.91, 1.48, 41.72], [-2.89, 3.26, 39.81], [-3.94, 1.48, 39.35], [-2.9, 3.25, 37.58], [-3.92, 1.46, 37.15], [-1.92, 1.4, 35.25], [-3.86, 1.45, 33.46], [-2.92, 3.04, 32.57], [-7.13, -3.89, 57.16], [-6.07, -2.11, 56.59], [-8.03, 1.48, 54.71], [-6.07, -2.11, 52.81], [-7.12, -3.88, 52.35], [-6.08, -2.12, 50.6], [-7.13, -3.89, 50.14], [-8.04, 1.46, 48.23], [-7.13, -3.89, 46.32], [-6.08, -2.12, 45.85], [-7.12, -3.88, 44.1], [-6.07, -2.11, 43.63], [-8.02, 1.48, 41.72], [-6.07, -2.11, 39.81], [-7.12, -3.88, 39.35], [-6.07, -2.13, 37.61], [-7.15, -3.88, 37.13], [-8.06, 1.47, 35.22], [-7.19, -3.88, 33.33], [-6.09, -2.08, 32.84], [-7.05, -0.31, 57.16], [-5.99, 1.47, 56.59], [-5.01, -0.31, 54.71], [-5.99, 1.47, 52.81], [-7.04, -0.3, 52.35], [-6.0, 1.45, 50.6], [-7.05, -0.32, 50.14], [-5.02, -0.33, 48.23], [-7.05, -0.32, 46.32], [-6.0, 1.45, 45.85], [-7.04, -0.31, 44.1], [-5.99, 1.46, 43.63], [-5.01, -0.31, 41.72], [-5.99, 1.47, 39.81], [-7.04, -0.3, 39.35], [-5.99, 1.44, 37.59], [-7.06, -0.34, 37.15], [-5.0, -0.34, 35.26], [-7.14, -0.34, 33.44], [-5.99, 1.49, 32.89], [-10.15, -2.1, 57.16], [-9.09, -0.32, 56.59], [-8.11, -2.1, 54.71], [-9.09, -0.32, 52.81], [-10.14, -2.09, 52.35], [-9.1, -0.33, 50.6], [-10.15, -2.11, 50.14], [-8.11, -2.12, 48.23], [-10.15, -2.11, 46.32], [-9.1, -0.34, 45.85], [-10.14, -2.09, 44.1], [-9.09, -0.32, 43.63], [-8.1, -2.1, 41.72], [-9.09, -0.32, 39.81], [-10.14, -2.09, 39.35], [-9.11, -0.33, 37.59], [-10.15, -2.1, 37.07], [-8.13, -2.08, 35.23], [-10.45, -2.93, 31.44], [-8.92, 0.03, 32.52]], "largest_force_eV_per_A": 0.012}, "notes_on_the_results": {"warnings": ["Zn₂SnO₄'s bare levels, and so the dipole, are those of its partly filled plane, and may be far from a real surface's. So may the line-up, where the crystals hardly bond.", "The joined cell has rearranged, moving an atom of Zr in Zr₂N₂S by 2.1 Å, and another search could end elsewhere."]}, "run_times": ["structure search with the learned potential PET-MAD and D3 (260 atoms): 1,041 s on 16 vCPUs (AMD EPYC).", "r²SCAN+rVV10 potentials and edges of a bulk crystal in our DFT code, 2 runs (10 to 14 atoms): 8 to 10 s each on 16 vCPUs (AMD EPYC).", "HSE06 band edges of a bulk crystal in our DFT code, 2 runs (10 to 14 atoms): 9 to 15 s each on 16 vCPUs (AMD EPYC).", "r²SCAN+rVV10 relaxation of a slab in our DFT code, 3 runs (120 to 260 atoms): 88 to 1,090 s each on 16 vCPUs (AMD EPYC).", "r²SCAN+rVV10 single point of a slab in our DFT code, 3 runs (120 to 260 atoms): 49 to 280 s each on 16 vCPUs (AMD EPYC)."]}